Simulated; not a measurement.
{"material": "amorphous Al₆₅Sc₂₂La₁₃ oxide", "family": "silicate, aluminate and oxynitride glasses", "design": {"Al": 65, "Mg": 0, "Sr": 0, "La": 13, "Y": 0, "Sc": 22, "Ta": 0, "Ti": 0, "nitrogen": 0}, "nominal_atomic_percent": {"Al": 26.0, "Sc": 8.8, "La": 5.2, "O": 60.0}, "method": "One small cell of this glass, which a learned potential quenched from the melt. r²SCAN in the DFT code relaxed the atoms without spin, in a cell whose volume the potential had set, and HSE06 was run on the result. A gap lies between a cell's highest filled and lowest empty levels at Γ, so tail and defect states count. The formation energy is from the elements' crystals and O₂ and N₂ molecules, with no correction. The quench is many orders of magnitude faster than any real melt's, and the glass has no hydrogen or pores, so a deposited film may be denser or lighter. This composition may crystallise or unmix when it is really melted.", "check_against_measurements": "None of these values has been checked against measurements.", "atoms_in_the_cell": {"Al": 21, "La": 4, "O": 48, "Sc": 7}, "shows_crystalline_order": false, "formation_energy_ev_per_atom": -3.346, "r2scan_gap_ev": 4.313, "hse06_gap_ev": 5.382, "relaxation": {"converged": true, "steps": 6, "energy_change_ev": -0.091, "largest_force_left_ev_per_angstrom": 0.028}, "structure_from_the_learned_potential": {"cubic_cell_side_angstrom": 9.994, "positions_angstrom": {"Al": [[7.6, 6.057, 4.972], [9.201, 7.431, 7.577], [4.227, 8.977, 1.952], [5.377, 1.02, 6.443], [4.174, 1.055, 3.935], [3.344, 2.661, 1.387], [6.993, 8.022, 3.124], [1.058, 2.134, 8.879], [1.581, 0.336, 3.737], [2.395, 4.791, 9.669], [1.969, 7.299, 1.387], [0.006, 7.781, 3.739], [9.692, 3.023, 6.224], [7.122, 5.211, 1.55], [2.309, 7.516, 8.259], [5.528, 3.676, 9.349], [8.755, 0.815, 3.786], [6.409, 3.08, 3.839], [4.258, 5.418, 7.085], [2.784, 2.506, 6.208], [6.915, 3.632, 6.747]], "La": [[4.073, 5.568, 3.497], [6.48, 7.672, 9.378], [0.052, 9.764, 0.487], [0.477, 4.446, 2.832]], "O": [[3.078, 4.234, 6.177], [5.912, 9.649, 7.629], [6.05, 4.358, 2.666], [8.272, 6.632, 6.412], [6.225, 2.091, 9.663], [3.627, 7.336, 2.017], [6.861, 1.897, 6.802], [8.795, 6.676, 9.109], [2.299, 1.74, 0.239], [1.15, 2.331, 7.01], [1.961, 8.158, 9.843], [6.207, 7.094, 4.477], [8.415, 9.049, 3.572], [8.729, 4.526, 1.338], [5.436, 4.103, 7.603], [3.879, 1.604, 7.283], [1.4, 6.428, 3.949], [9.337, 1.718, 9.208], [5.468, 6.701, 7.563], [0.81, 9.114, 4.802], [7.065, 4.296, 5.097], [0.964, 3.926, 9.15], [4.649, 9.536, 0.336], [7.425, 1.805, 3.116], [5.119, 2.362, 4.812], [0.93, 7.208, 7.194], [4.621, 1.768, 2.248], [7.625, 9.72, 0.24], [4.855, 9.889, 5.159], [8.743, 6.462, 3.683], [3.689, 6.515, 5.673], [3.392, 8.633, 7.511], [5.816, 9.269, 2.636], [0.347, 4.259, 5.211], [2.729, 3.725, 2.647], [3.074, 9.857, 2.95], [1.425, 0.323, 8.39], [8.558, 3.782, 7.399], [9.266, 1.465, 5.405], [3.904, 3.865, 0.102], [2.996, 5.856, 8.384], [0.653, 8.172, 2.136], [6.838, 6.943, 1.695], [8.952, 9.207, 7.679], [2.52, 1.487, 4.764], [6.659, 4.924, 9.852], [1.707, 5.637, 1.032], [0.25, 1.032, 2.795]], "Sc": [[0.436, 0.097, 6.622], [3.469, 0.207, 8.787], [4.965, 8.135, 6.226], [1.633, 5.768, 5.8], [8.931, 4.667, 9.298], [6.308, 0.891, 1.364], [7.558, 0.854, 8.462]]}}, "structure_relaxed_by_dft": {"cubic_cell_side_angstrom": 9.994, "positions_angstrom": {"Al": [[7.614, 6.066, 4.959], [9.217, 7.425, 7.564], [4.215, 8.987, 1.94], [5.384, 1.02, 6.427], [4.17, 1.075, 3.931], [3.331, 2.645, 1.396], [6.968, 8.041, 3.122], [1.067, 2.117, 8.877], [1.572, 0.316, 3.749], [2.4, 4.788, 9.673], [1.944, 7.28, 1.382], [9.969, 7.788, 3.737], [9.687, 3.026, 6.25], [7.125, 5.237, 1.557], [2.311, 7.508, 8.267], [5.527, 3.695, 9.36], [8.755, 0.814, 3.798], [6.41, 3.096, 3.838], [4.266, 5.424, 7.088], [2.779, 2.499, 6.212], [6.918, 3.636, 6.757]], "La": [[4.04, 5.571, 3.478], [6.443, 7.677, 9.366], [0.048, 9.734, 0.45], [0.451, 4.401, 2.87]], "O": [[3.074, 4.225, 6.199], [5.914, 9.647, 7.62], [6.058, 4.386, 2.679], [8.3, 6.66, 6.379], [6.228, 2.108, 9.67], [3.612, 7.346, 1.997], [6.859, 1.901, 6.794], [8.812, 6.684, 9.105], [2.274, 1.734, 0.26], [1.146, 2.311, 7.017], [1.933, 8.144, 9.844], [6.212, 7.099, 4.474], [8.405, 9.044, 3.575], [8.728, 4.541, 1.319], [5.44, 4.105, 7.613], [3.891, 1.602, 7.274], [1.443, 6.373, 3.947], [9.347, 1.682, 9.169], [5.493, 6.702, 7.528], [0.789, 9.099, 4.823], [7.094, 4.296, 5.106], [0.97, 3.919, 9.131], [4.656, 9.541, 0.329], [7.434, 1.816, 3.125], [5.107, 2.391, 4.8], [0.947, 7.178, 7.194], [4.631, 1.78, 2.239], [7.614, 9.744, 0.232], [4.854, 9.9, 5.148], [8.761, 6.432, 3.669], [3.692, 6.502, 5.676], [3.406, 8.614, 7.526], [5.801, 9.287, 2.633], [0.349, 4.258, 5.241], [2.712, 3.702, 2.656], [3.066, 9.88, 2.933], [1.462, 0.312, 8.381], [8.554, 3.803, 7.424], [9.265, 1.469, 5.424], [3.895, 3.849, 0.116], [3.026, 5.862, 8.408], [0.668, 8.18, 2.16], [6.838, 6.967, 1.695], [8.982, 9.199, 7.679], [2.512, 1.49, 4.763], [6.638, 4.962, 9.86], [1.681, 5.619, 1.03], [0.246, 1.029, 2.814]], "Sc": [[0.437, 0.106, 6.635], [3.498, 0.2, 8.752], [4.96, 8.129, 6.205], [1.624, 5.751, 5.802], [8.964, 4.692, 9.32], [6.293, 0.888, 1.352], [7.549, 0.868, 8.47]]}}, "run_times": ["a learned potential's quench at 7 K/ps in LAMMPS, 4 melts to a run, 4 runs (400 atoms): 2,613 to 4,777 s each on 4 vCPUs (AMD EPYC).", "a learned potential's quench of 6 small cells in LAMMPS (80 atoms): 295 s on 4 vCPUs (AMD EPYC).", "r²SCAN relaxation, 6 runs (80 atoms): 22 to 68 s each on 16 vCPUs (Intel Xeon).", "r²SCAN single point, 6 runs (80 atoms): 10 to 18 s each on 16 vCPUs (Intel Xeon).", "HSE06 single point, 6 runs (80 atoms): 17 to 36 s each on 16 vCPUs (Intel Xeon)."]}